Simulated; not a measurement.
{"material": "I4₁22 CdAs₂(110) on Pnma Sn₂S₃(001)", "family": "junctions of semiconductors and insulators", "design": {"substrate": "Sn2S3", "film": "CdAs2", "fit": 1}, "method": "One abrupt interface between two stoichiometric slabs in vacuum, at 0 K, with the film strained to the substrate. Indices are on the axes of each space group's standard setting. Each crystal was relaxed beforehand in r²SCAN+rVV10 in VASP. The learned potential PET-MAD ranked its faces and endings, and with D3 chose the arrangement, and but for magnetic metals and some other magnets set the film's thinning and inner displacements and each slab's far face, which DFT holds as they are. r²SCAN+rVV10 in our DFT code (PAW, 480 eV, dipole correction) relaxed up to 6 Å on each side of the interface, and the same atoms of each slab alone, for up to three pairs of endings. The values are those of the pair with the highest work of separation less the cost of its two cuts, which is the potential's less what the bare slabs gain in DFT. Band edges are those of the unstrained bulk crystals in HSE06, plus any spin–orbit shift from r²SCAN in VASP, lined up by the atoms' potentials in each slab's middle, and followed to the interface along any field there.", "check_against_measurements": {"summary": "The valence offsets were compared with published measurements on 103 pairs, whatever face was measured, and the conduction offsets on 40, many of them derived from measured gaps. They were 0.91 and 0.93 eV off (root mean square). Half of the valence offsets were within 0.38 eV, but 19 missed by over 1 eV, and the worst by 3.9 eV. Sorted afterwards, those with a face that is said to be made neutral by a partly filled plane, or with a warning of a field, did no better than predicting no change, and those with a gap of over 6 eV were about 1.2 eV off. The work and the dipole are unchecked. About a fifth of the library was added after this comparison: most of its magnets, ordered alloys and semimetals, every crystal of over 24 atoms, and those with Pr, Nd or a noble gas.", "properties": {"valence offset": {"bar": "missed, with a mean error in a change of 0.92 eV, against a bar of 0.35 and 1.76 for predicting no change", "least_change_taken_as_resolved": "0.95 eV"}, "conduction offset": {"bar": "missed, with a mean error in a change of 0.70 eV, against a bar of 0.35 and 1.42 for predicting no change", "least_change_taken_as_resolved": "0.95 eV"}}}, "known_limit": "Our DFT code often warns that a k-mesh, which is shifted off Γ, lacks the crystal's symmetry. For 107 bulk crystals with that warning, the HSE06 gaps were within 0.1 eV of VASP's. Its effect on the slabs is untested.", "warnings": ["Nothing tests how far the two crystals would react in time, or whether this interface could be grown. Other faces, endings or oxygen contents can give very different values."], "caution": "Some of these results are doubtful; see the notes after them.", "substrate": {"formula": "Sn2S3", "space_group": "Pnma", "lattice_lengths_A": [8.954, 3.755, 14.103], "face": "(001)", "cells_in_the_ending": 1, "outer_planes_before_relaxing": "S, Sn at 0.6 Å, S at 1.5 Å, Sn at 2.3 Å", "on_the_relaxed_bare_face": "each element's outermost atom lies at a depth of 0.0 Å for S and 0.7 Å for Sn", "hse06_gap_eV": 1.22, "r2scan_rvv10_gap_without_spin_orbit_coupling_eV": 0.81, "spin_orbit_coupling_included": true, "bare_ionisation_energy_eV": 5.61, "bare_electron_affinity_eV": 4.39}, "film": {"formula": "CdAs2", "space_group": "I4_122", "lattice_lengths_A": [7.997, 7.997, 4.701], "face": "(110)", "cells_in_the_ending": 2, "outer_planes_before_relaxing": "Cd, As₄ at 1.8 Å, Cd₂ at 2.8 Å", "on_the_relaxed_bare_face": "each element's outermost atom lies at a depth of 0.0 Å for Cd and 0.9 Å for As", "note": "The lattice lengths are the unstrained crystal's, and the bare levels the strained film's.", "hse06_gap_eV": 0.91, "r2scan_rvv10_gap_without_spin_orbit_coupling_eV": 0.6, "spin_orbit_coupling_included": true, "bare_ionisation_energy_eV": 4.86, "bare_electron_affinity_eV": 3.95}, "fit": "4 cells of CdAs₂(110) on 3 of Sn₂S₃(001), with [001] along [100], in 100.9 Å² and 216 atoms; the film is strained by −0.4% and −4.8% in the plane and +2.4% along its normal", "values": {"valence_offset_eV": 0.75, "conduction_offset_eV": 0.43, "work_of_separation_J_per_m2": 0.32, "shortest_distance_across_A": 2.66, "interface_dipole_eV": 0.0, "alignment": "staggered (type II), with the lower conduction edge in Sn₂S₃ and the higher valence edge in CdAs₂"}, "standard_errors": {}, "definitions": {"valence_offset_eV": "The film's valence edge less the substrate's.", "conduction_offset_eV": "The film's conduction edge less the substrate's.", "work_of_separation_J_per_m2": "The energy to part the interface into two relaxed slabs, with the film still strained.", "shortest_distance_across_A": "The shortest distance between an atom of the substrate and one of the film.", "interface_dipole_eV": "How far joining raises the film's levels against the substrate's, from where a common vacuum level puts them."}, "search": ["the learned potential PET-MAD, with D3's dispersion, relaxed 32 placings, and has a work of separation of 0.64 J/m² for this one", "Sn₂S₃ ends, before relaxing and in one cell of its face, in S, Sn at 0.6 Å, S at 1.5 Å, Sn at 2.3 Å", "CdAs₂(110) is made neutral by a partly filled outer plane, and ends, before relaxing and in 2 cells of its face, in Cd, As₄ at 1.8 Å, Cd₂ at 2.8 Å", "CdAs₂ is chiral, and the search may have laid it in either hand"], "other_endings": [], "bonding": "shortest distance across 2.66 Å (Cd–S, the film's atom first); contacts within 1.17 times their covalent radii and 0.7 Å of both atoms' shortest: Cd–S 2.0 per nm² at 2.66–2.85 Å, Cd–Sn 1.0 per nm² at 2.87 Å", "structure": {"cell_A": [[0.0, 8.954, 0.0], [-11.266, 0.0, 0.0], [0.0, 0.0, 64.8]], "symbols": "S Sn S Sn S S Sn S Sn S S Sn S Sn S S Sn S Sn S S Sn S Sn S S Sn S Sn S S Sn S Sn S S Sn S Sn S S Sn S Sn S S Sn S Sn S S Sn S Sn S S Sn S Sn S S Sn S Sn S S Sn S Sn S S Sn S Sn S S Sn S Sn S S Sn S Sn S S Sn S Sn S S Sn S Sn S S Sn S Sn S S Sn S Sn S S Sn S Sn S S Sn S Sn S S Sn S Sn S Cd As As As As Cd Cd As As As As Cd Cd As As As As Cd Cd As As As As Cd Cd As As As As Cd Cd As As As As Cd Cd As As As As Cd Cd As As As As Cd Cd As As As As Cd Cd As As As As Cd Cd As As As As Cd Cd As As As As Cd Cd As As As As Cd Cd As As As As Cd Cd As As As As Cd Cd As As As As Cd", "substrate_atoms": 120, "positions_from_the_learned_potential_A": [[-4.7, 7.04, 6.86], [-6.57, 8.74, 7.57], [-6.58, 4.22, 8.33], [-4.7, 5.85, 9.07], [-4.7, 1.44, 9.84], [-6.57, 7.45, 9.87], [-6.57, 3.03, 10.59], [-4.69, 4.66, 11.36], [-4.69, 0.17, 12.24], [-6.57, 1.92, 12.85], [-6.57, 6.39, 13.92], [-4.69, 4.65, 14.54], [-4.69, 0.18, 15.41], [-6.57, 7.49, 16.18], [-6.57, 3.02, 16.86], [-4.69, 5.93, 16.97], [-4.69, 1.46, 17.65], [-6.57, 8.78, 18.42], [-6.57, 4.31, 19.29], [-4.69, 2.56, 19.91], [-4.69, 7.04, 20.97], [-6.57, 8.78, 21.59], [-6.57, 4.3, 22.46], [-4.69, 5.94, 23.23], [-4.69, 1.45, 23.91], [-6.57, 7.5, 24.02], [-6.57, 3.01, 24.7], [-4.69, 4.65, 25.47], [-4.69, 0.17, 26.34], [-6.57, 1.92, 26.96], [-6.57, 6.39, 28.02], [-4.69, 4.65, 28.64], [-4.7, 0.21, 29.53], [-6.56, 7.53, 30.28], [-6.57, 3.04, 30.93], [-4.7, 5.93, 31.1], [-4.7, 1.43, 31.79], [-6.58, 8.75, 32.57], [-6.48, 4.47, 33.19], [-4.71, 2.69, 33.93], [-0.94, 7.04, 6.86], [-2.82, 8.74, 7.57], [-2.82, 4.22, 8.33], [-0.94, 5.85, 9.07], [-0.94, 1.44, 9.84], [-2.82, 7.45, 9.87], [-2.82, 3.03, 10.59], [-0.94, 4.66, 11.36], [-0.94, 0.17, 12.24], [-2.82, 1.92, 12.85], [-2.82, 6.39, 13.92], [-0.94, 4.65, 14.54], [-0.94, 0.18, 15.41], [-2.82, 7.49, 16.18], [-2.82, 3.02, 16.86], [-0.94, 5.93, 16.97], [-0.94, 1.46, 17.65], [-2.82, 8.78, 18.42], [-2.82, 4.31, 19.29], [-0.94, 2.56, 19.91], [-0.94, 7.04, 20.97], [-2.82, 8.78, 21.59], [-2.82, 4.3, 22.46], [-0.94, 5.94, 23.23], [-0.94, 1.45, 23.91], [-2.82, 7.5, 24.02], [-2.82, 3.01, 24.7], [-0.94, 4.65, 25.47], [-0.94, 0.17, 26.34], [-2.82, 1.92, 26.96], [-2.82, 6.39, 28.02], [-0.94, 4.65, 28.64], [-0.92, 0.17, 29.54], [-2.85, 7.53, 30.28], [-2.82, 3.04, 30.95], [-0.91, 5.93, 31.14], [-1.0, 1.4, 31.75], [-2.83, 8.75, 32.57], [-2.88, 4.42, 33.23], [-0.89, 2.77, 33.85], [-8.45, 7.04, 6.86], [-10.33, 8.74, 7.57], [-10.33, 4.22, 8.33], [-8.45, 5.85, 9.07], [-8.45, 1.44, 9.84], [-10.33, 7.45, 9.87], [-10.33, 3.03, 10.59], [-8.45, 4.66, 11.36], [-8.45, 0.17, 12.24], [-10.33, 1.92, 12.85], [-10.33, 6.39, 13.92], [-8.45, 4.65, 14.54], [-8.45, 0.18, 15.41], [-10.33, 7.49, 16.18], [-10.33, 3.02, 16.86], [-8.45, 5.93, 16.97], [-8.45, 1.46, 17.65], [-10.33, 8.78, 18.42], [-10.33, 4.31, 19.29], [-8.45, 2.56, 19.91], [-8.45, 7.04, 20.97], [-10.33, 8.78, 21.59], [-10.33, 4.3, 22.46], [-8.45, 5.94, 23.23], [-8.45, 1.45, 23.91], [-10.33, 7.5, 24.02], [-10.33, 3.01, 24.7], [-8.45, 4.65, 25.47], [-8.45, 0.17, 26.34], [-10.33, 1.92, 26.96], [-10.33, 6.39, 28.02], [-8.45, 4.65, 28.64], [-8.47, 0.18, 29.53], [-10.32, 7.48, 30.27], [-10.33, 2.95, 30.8], [-8.48, 5.93, 31.12], [-8.38, 1.41, 31.73], [-10.33, 8.84, 32.69], [-10.35, 4.4, 32.84], [-8.46, 2.79, 33.84], [-4.14, 3.59, 57.94], [-3.08, 0.88, 56.24], [-10.82, 8.73, 56.37], [-8.81, 2.95, 56.37], [-5.29, 1.87, 56.25], [-1.22, 2.59, 55.23], [-7.15, 0.16, 55.25], [-10.88, 0.78, 54.16], [-3.11, 8.64, 54.13], [-5.26, 3.05, 54.13], [-8.76, 1.96, 54.15], [-4.18, 1.37, 52.35], [-9.82, 3.61, 52.35], [-3.11, 3.06, 50.56], [-10.89, 1.92, 50.56], [-8.74, 0.82, 50.56], [-5.26, 8.64, 50.56], [-1.37, 0.25, 49.42], [-7.0, 2.49, 49.42], [-10.88, 3.02, 48.38], [-3.12, 1.96, 48.38], [-5.25, 0.79, 48.38], [-8.75, 8.67, 48.38], [-4.18, 3.61, 46.55], [-9.82, 1.37, 46.55], [-3.11, 0.82, 44.77], [-10.89, 8.64, 44.77], [-8.74, 3.06, 44.77], [-5.26, 1.92, 44.77], [-1.37, 2.49, 43.63], [-7.0, 0.25, 43.63], [-10.88, 0.79, 42.59], [-3.12, 8.67, 42.59], [-5.25, 3.02, 42.59], [-8.75, 1.96, 42.59], [-4.26, 1.34, 40.74], [-9.74, 3.65, 40.77], [-3.15, 3.06, 39.02], [-10.83, 1.91, 39.1], [-8.68, 0.81, 38.98], [-5.25, 8.66, 38.89], [-1.49, 0.35, 38.0], [-6.89, 2.42, 37.64], [-10.88, 3.01, 36.96], [-3.11, 2.04, 36.82], [-5.13, 0.74, 36.69], [-8.76, 8.64, 36.81], [-10.13, 1.22, 35.09], [-4.14, 8.07, 57.94], [-3.08, 5.36, 56.24], [-10.82, 4.26, 56.37], [-8.81, 7.43, 56.37], [-5.29, 6.34, 56.25], [-1.22, 7.06, 55.23], [-7.15, 4.64, 55.25], [-10.88, 5.26, 54.16], [-3.11, 4.16, 54.13], [-5.26, 7.53, 54.13], [-8.76, 6.43, 54.15], [-4.18, 5.85, 52.35], [-9.82, 8.09, 52.35], [-3.11, 7.54, 50.56], [-10.89, 6.4, 50.56], [-8.74, 5.3, 50.56], [-5.26, 4.16, 50.56], [-1.37, 4.73, 49.42], [-7.0, 6.97, 49.42], [-10.88, 7.5, 48.38], [-3.12, 6.43, 48.38], [-5.25, 5.26, 48.38], [-8.75, 4.19, 48.38], [-4.18, 8.09, 46.55], [-9.82, 5.85, 46.55], [-3.11, 5.3, 44.77], [-10.89, 4.16, 44.77], [-8.74, 7.54, 44.77], [-5.26, 6.4, 44.77], [-1.37, 6.97, 43.63], [-7.0, 4.73, 43.63], [-10.88, 5.26, 42.59], [-3.12, 4.19, 42.59], [-5.25, 7.5, 42.59], [-8.75, 6.43, 42.59], [-4.24, 5.83, 40.72], [-9.82, 8.09, 40.74], [-3.15, 7.46, 38.92], [-10.93, 6.38, 39.02], [-8.74, 5.35, 39.0], [-5.3, 4.18, 38.91], [-1.49, 4.75, 37.74], [-6.91, 6.92, 37.73], [-10.95, 7.61, 36.91], [-3.17, 6.49, 36.68], [-5.2, 5.21, 36.7], [-8.76, 4.18, 36.88], [-10.13, 5.83, 35.21]], "relaxed_positions_A": [[-4.7, 7.04, 6.86], [-6.57, 8.74, 7.57], [-6.58, 4.22, 8.33], [-4.7, 5.85, 9.07], [-4.7, 1.44, 9.84], [-6.57, 7.45, 9.87], [-6.57, 3.03, 10.59], [-4.69, 4.66, 11.36], [-4.69, 0.17, 12.24], [-6.57, 1.92, 12.85], [-6.57, 6.39, 13.92], [-4.69, 4.65, 14.54], [-4.69, 0.18, 15.41], [-6.57, 7.49, 16.18], [-6.57, 3.02, 16.86], [-4.69, 5.93, 16.97], [-4.69, 1.46, 17.65], [-6.57, 8.78, 18.42], [-6.57, 4.31, 19.29], [-4.69, 2.56, 19.91], [-4.69, 7.04, 20.97], [-6.57, 8.78, 21.59], [-6.57, 4.3, 22.46], [-4.69, 5.94, 23.23], [-4.69, 1.45, 23.91], [-6.57, 7.5, 24.02], [-6.57, 3.01, 24.7], [-4.69, 4.65, 25.47], [-4.69, 0.17, 26.34], [-6.57, 1.92, 26.96], [-6.57, 6.39, 28.02], [-4.69, 4.65, 28.64], [-4.7, 0.19, 29.5], [-6.56, 7.52, 30.28], [-6.57, 3.03, 30.93], [-4.7, 5.92, 31.08], [-4.71, 1.43, 31.77], [-6.58, 8.74, 32.54], [-6.49, 4.44, 33.28], [-4.72, 2.67, 33.94], [-0.94, 7.04, 6.86], [-2.82, 8.74, 7.57], [-2.82, 4.22, 8.33], [-0.94, 5.85, 9.07], [-0.94, 1.44, 9.84], [-2.82, 7.45, 9.87], [-2.82, 3.03, 10.59], [-0.94, 4.66, 11.36], [-0.94, 0.17, 12.24], [-2.82, 1.92, 12.85], [-2.82, 6.39, 13.92], [-0.94, 4.65, 14.54], [-0.94, 0.18, 15.41], [-2.82, 7.49, 16.18], [-2.82, 3.02, 16.86], [-0.94, 5.93, 16.97], [-0.94, 1.46, 17.65], [-2.82, 8.78, 18.42], [-2.82, 4.31, 19.29], [-0.94, 2.56, 19.91], [-0.94, 7.04, 20.97], [-2.82, 8.78, 21.59], [-2.82, 4.3, 22.46], [-0.94, 5.94, 23.23], [-0.94, 1.45, 23.91], [-2.82, 7.5, 24.02], [-2.82, 3.01, 24.7], [-0.94, 4.65, 25.47], [-0.94, 0.17, 26.34], [-2.82, 1.92, 26.96], [-2.82, 6.39, 28.02], [-0.94, 4.65, 28.64], [-0.95, 0.17, 29.48], [-2.83, 7.52, 30.29], [-2.83, 3.04, 30.94], [-0.93, 5.92, 31.09], [-0.99, 1.41, 31.7], [-2.82, 8.75, 32.54], [-2.87, 4.39, 33.27], [-0.89, 2.69, 33.84], [-8.45, 7.04, 6.86], [-10.33, 8.74, 7.57], [-10.33, 4.22, 8.33], [-8.45, 5.85, 9.07], [-8.45, 1.44, 9.84], [-10.33, 7.45, 9.87], [-10.33, 3.03, 10.59], [-8.45, 4.66, 11.36], [-8.45, 0.17, 12.24], [-10.33, 1.92, 12.85], [-10.33, 6.39, 13.92], [-8.45, 4.65, 14.54], [-8.45, 0.18, 15.41], [-10.33, 7.49, 16.18], [-10.33, 3.02, 16.86], [-8.45, 5.93, 16.97], [-8.45, 1.46, 17.65], [-10.33, 8.78, 18.42], [-10.33, 4.31, 19.29], [-8.45, 2.56, 19.91], [-8.45, 7.04, 20.97], [-10.33, 8.78, 21.59], [-10.33, 4.3, 22.46], [-8.45, 5.94, 23.23], [-8.45, 1.45, 23.91], [-10.33, 7.5, 24.02], [-10.33, 3.01, 24.7], [-8.45, 4.65, 25.47], [-8.45, 0.17, 26.34], [-10.33, 1.92, 26.96], [-10.33, 6.39, 28.02], [-8.45, 4.65, 28.64], [-8.44, 0.17, 29.48], [-10.32, 7.5, 30.28], [-10.32, 2.96, 30.79], [-8.45, 5.92, 31.08], [-8.4, 1.41, 31.7], [-10.32, 8.82, 32.6], [-10.34, 4.34, 32.93], [-8.46, 2.73, 33.84], [-4.12, 3.6, 57.92], [-3.06, 0.88, 56.22], [-10.8, 8.74, 56.35], [-8.8, 2.96, 56.34], [-5.28, 1.87, 56.23], [-1.2, 2.59, 55.21], [-7.13, 0.16, 55.22], [-10.86, 0.78, 54.13], [-3.09, 8.64, 54.1], [-5.25, 3.06, 54.1], [-8.74, 1.96, 54.13], [-4.17, 1.38, 52.32], [-9.8, 3.62, 52.32], [-3.09, 3.06, 50.53], [-10.87, 1.92, 50.54], [-8.72, 0.82, 50.53], [-5.24, 8.64, 50.54], [-1.35, 0.26, 49.4], [-6.98, 2.5, 49.4], [-10.86, 3.03, 48.36], [-3.1, 1.96, 48.35], [-5.23, 0.79, 48.36], [-8.74, 8.68, 48.35], [-4.17, 3.62, 46.53], [-9.8, 1.38, 46.53], [-3.09, 0.82, 44.74], [-10.87, 8.64, 44.75], [-8.72, 3.06, 44.74], [-5.24, 1.92, 44.75], [-1.35, 2.5, 43.61], [-6.98, 0.26, 43.61], [-10.86, 0.79, 42.57], [-3.1, 8.68, 42.56], [-5.23, 3.03, 42.57], [-8.74, 1.96, 42.56], [-4.23, 1.36, 40.74], [-9.73, 3.65, 40.77], [-3.14, 3.05, 38.99], [-10.86, 1.91, 39.1], [-8.69, 0.81, 38.94], [-5.25, 8.68, 38.9], [-1.54, 0.39, 38.06], [-6.84, 2.38, 37.7], [-10.91, 3.07, 36.98], [-3.12, 2.05, 36.77], [-5.13, 0.69, 36.66], [-8.75, 8.58, 36.79], [-10.16, 1.23, 35.25], [-4.12, 8.08, 57.92], [-3.06, 5.36, 56.22], [-10.8, 4.26, 56.35], [-8.8, 7.44, 56.34], [-5.28, 6.35, 56.23], [-1.2, 7.07, 55.21], [-7.13, 4.64, 55.22], [-10.86, 5.26, 54.13], [-3.09, 4.17, 54.1], [-5.25, 7.54, 54.1], [-8.74, 6.44, 54.13], [-4.17, 5.85, 52.32], [-9.8, 8.09, 52.32], [-3.09, 7.54, 50.53], [-10.87, 6.4, 50.54], [-8.72, 5.3, 50.53], [-5.24, 4.16, 50.54], [-1.35, 4.74, 49.4], [-6.98, 6.97, 49.4], [-10.86, 7.51, 48.36], [-3.1, 6.44, 48.35], [-5.23, 5.27, 48.36], [-8.74, 4.2, 48.35], [-4.17, 8.09, 46.53], [-9.8, 5.85, 46.53], [-3.09, 5.3, 44.74], [-10.87, 4.16, 44.75], [-8.72, 7.54, 44.74], [-5.24, 6.4, 44.75], [-1.35, 6.97, 43.61], [-6.98, 4.74, 43.61], [-10.86, 5.27, 42.57], [-3.1, 4.2, 42.56], [-5.23, 7.51, 42.57], [-8.74, 6.44, 42.56], [-4.22, 5.82, 40.73], [-9.8, 8.09, 40.74], [-3.15, 7.44, 38.89], [-10.95, 6.38, 39.01], [-8.73, 5.37, 38.98], [-5.29, 4.2, 38.87], [-1.55, 4.8, 37.74], [-6.85, 6.89, 37.75], [-11.0, 7.65, 36.91], [-3.17, 6.53, 36.61], [-5.2, 5.2, 36.62], [-8.72, 4.13, 36.89], [-10.07, 5.83, 35.36]], "largest_force_eV_per_A": 0.047}, "notes_on_the_results": {"warnings": ["Alone, the slab of CdAs₂ carries a field, by which its bare levels were moved 0.12 eV.", "Alone, the slab of CdAs₂ has states deep in its gap, as a face that isn't fully reconstructed does. Its bare levels, the dipole and the work may therefore be far from a real surface's, and so may the line-up where the crystals hardly bond.", "Alone, the slab of CdAs₂ has rearranged, moving an atom of Cd by 4.0 Å. Its bare levels are that slab's, and the work is measured against it."]}, "run_times": ["structure search with the learned potential PET-MAD and D3 (216 atoms): 433 s on 16 vCPUs (AMD EPYC).", "r²SCAN+rVV10 potentials and edges of a bulk crystal in our DFT code, 2 runs (6 to 20 atoms): 7 to 20 s each on 16 vCPUs (AMD EPYC).", "HSE06 band edges of a bulk crystal in our DFT code (20 atoms): 7 s on 60 vCPUs (AMD EPYC).", "HSE06 band edges of a bulk crystal in our DFT code (6 atoms): 24 s on 16 vCPUs (AMD EPYC).", "r²SCAN+rVV10 relaxation of a slab in our DFT code, 3 runs (96 to 216 atoms): 117 to 994 s each on 16 vCPUs (AMD EPYC, Intel Xeon).", "r²SCAN+rVV10 single point of a slab in our DFT code (216 atoms): 339 s on 60 vCPUs (AMD EPYC).", "r²SCAN+rVV10 single point of a slab in our DFT code, 2 runs (96 to 120 atoms): 246 to 247 s each on 16 vCPUs (AMD EPYC, Intel Xeon)."]}